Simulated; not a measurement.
{"subject": "a clean grain boundary", "material": "TaN (WC type)", "boundary": "(22-47) twin boundary", "method": "Plane-wave PAW DFT in our DFT code, at 0 K, without vibrations or spin–orbit coupling, with r²SCAN from a ferromagnetic start, as it made the boundary magnetic. The cell is a periodic bicrystal of 140 atoms, with two equivalent boundaries about 13 Å apart. r²SCAN relaxed its atoms (to 0.01 eV/Å, from a shaken start in place of the program's test for saddles) and its third vector, with the other two held at r²SCAN's bulk lattice. The boundary's energy is the bicrystal's excess over the perfect crystal, on the same k-points in the plane. The work of separation is the energy to part one boundary into two faces in 2 times its repeat, so it has no plastic work and no larger reconstruction. The faces are as the cut leaves them, and may keep part of the boundary. They may also be rough, or rebuild within that repeat as they relax. r²SCAN relaxed the faces on a coarser mesh, and their energy is on one as fine as the bicrystal's. Wherever its k-points in the plane aren't the bicrystal's, the work counts from a further single point of the bicrystal on them. The values in PBEsol and RPBE are single points on r²SCAN's structures, scaled evenly to each method's own bulk volume. The bicrystal's mesh has 54 k-points, a Gaussian smearing of 0.15 eV is extrapolated to none, and the smooth cutoff's middle is 510 eV in r²SCAN, 480 eV in PBEsol and 480 eV in RPBE. The search for lower electronic states was on for these energies.", "search": "Potentials only proposed the structures. 10,738 trials, many with annealing, varied the grains' slide and the boundary's number of atoms, in one coincidence cell alone, at the crystal's own composition. Most ran on the learned potential NEP89, and the learned potential PET-MAD ranked the best. The first two searches, which were independent, did not end on the same energy. r²SCAN relaxed 3 candidates, and this is the lowest that ended soundly, or the simplest within 0.003 J/m² plus 0.7% of it. The cut is the weakest that the potential found in 771 trials, in the boundary's own repeat and a larger one. It tried flat and wavy cuts, and others from annealing which side each atom goes to, on a fitted count of broken bonds.", "lab_check": "Our energies of conducting compounds' boundaries have no lab check, as we found no usable measurement.", "our_tests": "These are of samples from all our crystals. Of 62 boundaries searched again, about three times as long and from other seeds, 4 fell by 3 to 5% in energy and no other by over 1%. In 30, grains 1.7 times as thick changed the energy by 1.3% on average (at most 6.5%), and the excess volume by 0.03 Å (10% of its mean). Relaxing 13 again, with no symmetry and the program's own tolerances and test for saddles, left 12 within 0.5%, while one grain of the other transformed. On six, VASP's r²SCAN was within 3% of our DFT code's in the work of separation, and in the energy within 4%, or 0.003 J/m² for a twin of 0.02.", "doubts": ["Its work of separation is an upper bound, as a larger repeat or a further search may find a weaker cut.", "Some of these results are doubtful; see the notes after them."], "geometry": {"relation": "The upper grain is the lower one turned by 180° about the boundary's normal.", "disorientation_deg": 82, "lower_grain's_directions": {"x": "[1-100]", "y": "[7 7 -14 -12]"}, "r²SCAN_lattice_constants_A": [2.937, 2.937, 2.885], "in_series": ["twins by 180° on planes through [1-100], at 59° (twice the plane's angle to (0001))"]}, "boundary_energy_J_m2": {"r²SCAN": 3.048, "PBEsol": 3.19, "RPBE": 2.539}, "work_of_separation_J_m2": {"r²SCAN": 3.82, "PBEsol": 3.99, "RPBE": 3.11}, "agreement": "The methods agree on the sign of the boundary's energy, and span 21% of r²SCAN's value. The methods agree on the sign of the work of separation, and span 23% of r²SCAN's value.", "r²SCAN_plain_faces": {"about": "r²SCAN relaxed the perfect crystal's slab, 14 Å thick or more and in its smallest repeat, at the flat cut on this plane that the potential found weakest. Where the grains' planes differ, it's the mean of their two slabs. The work to those faces is the work of that cleaving less the boundary's energy.", "work_of_cleaving_the_perfect_crystal_J_m2": 7.08, "work_of_separation_to_those_faces_J_m2": 4.03}, "r²SCAN_form": {"about": "A bond joins unlike atoms within 2.78 Å, so any between like atoms go uncounted. An atom is disturbed if its nearest shells, of twelve or more atoms, lie, as a root mean square, over a tenth of the shortest bond from their places in either grain. A hole's radius is the distance from its middle to the nearest nucleus. Counts are for one boundary.", "excess_volume_A3_per_A2": 0.73, "repeat_in_coincidence_cells": 1, "repeat's_area_A2": 59.9, "the_boundary's_plane_is": "no mirror or glide plane", "disturbed_atoms_per_nm2": 53.4, "net_bonds_missing_per_nm2": 26.7, "bonds_cut_in_separation_per_nm2": 15.0, "shortest_distances_A": {"bicrystal": {"N–N": 2.6, "N–Ta": 1.95, "Ta–Ta": 2.72}, "bulk": {"N–N": 2.88, "N–Ta": 2.23, "Ta–Ta": 2.88}}, "roomiest_hole's_radius_A": {"bicrystal": 2.3, "bulk": 1.84}}, "r²SCAN_sites": {"about": "The 12 most disturbed of the boundary's unlike sites, and then the bulk's.", "columns": ["element", "height_over_the_boundary_A", "in_each_repeat", "bonds", "shortest_bond_A", "mean_bond_A", "voronoi_volume_A3", "bader_charge_e", "moment_muB"], "rows": [["Ta", -0.04, 1, 5, 2.06, 2.13, 12.1, 2.25, 0.02], ["Ta", -0.06, 1, 4, 1.95, 2.08, 13.4, 1.74, -0.02], ["N", -0.05, 1, 5, 2.02, 2.17, 11.2, -1.74, 0.0], ["N", -0.03, 1, 5, 2.01, 2.27, 12.5, -1.62, 0.0], ["N", -1.22, 1, 4, 2.07, 2.1, 13.8, -1.61, 0.0], ["Ta", 1.1, 1, 4, 2.01, 2.24, 14.4, 1.24, 0.15], ["N", 1.12, 1, 4, 2.06, 2.1, 13.8, -1.61, -0.01], ["Ta", -1.13, 1, 4, 2.02, 2.14, 13.2, 1.42, -0.38], ["Ta", 1.02, 1, 4, 2.02, 2.14, 13.3, 1.42, -0.38], ["N", 1.64, 1, 5, 2.02, 2.12, 11.2, -1.7, -0.01], ["N", -0.99, 1, 4, 1.95, 2.08, 12.5, -1.59, -0.01], ["Ta", -1.2, 1, 5, 2.06, 2.22, 13.1, 1.56, 0.17], ["Ta", "bulk", null, 6, 2.23, 2.23, 10.8, 1.66, 0.0], ["N", "bulk", null, 6, 2.23, 2.23, 10.8, -1.66, 0.0]]}, "r²SCAN_other_forms": [{"repeat_in_coincidence_cells": 1, "boundary_energy_J_m2": 3.105, "excess_volume_A3_per_A2": 0.48}, {"repeat_in_coincidence_cells": 1, "boundary_energy_J_m2": 3.182, "excess_volume_A3_per_A2": 0.83}], "r²SCAN_structure": {"about": "The relaxed bicrystal, in Cartesian Å. One boundary lies at z = 13.31, and the other at about 0.", "cell": [[5.086, 0.0, 0.0], [-2.543, 11.786, 0.0], [0.0, 0.0, 26.622]], "atoms": ["Ta 3.35 1.39 1.02", "Ta -1.62 8.05 1.10", "N 1.49 4.71 1.12", "Ta 0.79 2.75 1.46", "N 1.52 11.20 1.64", "N -1.00 6.01 1.75", "Ta 0.81 9.19 1.87", "Ta 3.23 4.08 2.21", "N 1.64 0.76 2.27", "N 1.64 7.37 2.55", "Ta -1.78 10.58 2.70", "N 4.15 2.07 2.87", "Ta 0.74 5.39 2.95", "N -0.95 8.60 3.21", "Ta 3.28 0.06 3.45", "N 1.59 3.37 3.51", "Ta 3.28 6.64 3.69", "N 1.61 9.86 3.94", "Ta 0.76 1.39 4.09", "N -0.96 4.65 4.23", "Ta 0.75 7.91 4.45", "N -0.94 11.17 4.67", "Ta 3.30 2.69 4.79", "N 1.60 5.94 4.97", "Ta -1.78 9.18 5.19", "N 4.15 0.68 5.37", "Ta 0.75 3.97 5.49", "N -0.94 7.20 5.71", "Ta 0.76 10.46 5.91", "N 1.60 1.98 6.05", "Ta 3.29 5.24 6.23", "N 1.61 8.48 6.44", "Ta -1.79 11.76 6.60", "N 4.14 3.26 6.77", "Ta 0.75 6.50 6.98", "N -0.94 9.76 7.16", "Ta 3.30 1.28 7.30", "N 1.60 4.54 7.50", "Ta 3.30 7.77 7.71", "N 1.61 11.06 7.84", "Ta 0.75 2.56 8.02", "N -0.95 5.80 8.24", "Ta 0.76 9.05 8.42", "N 1.60 0.57 8.54", "Ta 3.30 3.83 8.77", "N 1.59 7.09 8.98", "Ta -1.78 10.34 9.12", "N 4.14 1.88 9.27", "Ta 0.74 5.11 9.52", "N -0.94 8.37 9.70", "Ta 0.75 11.67 9.76", "N 1.59 3.14 10.01", "Ta 3.29 6.36 10.27", "N 1.61 9.67 10.33", "Ta 0.76 1.14 10.49", "N -0.91 4.40 10.68", "N -0.89 10.96 10.93", "Ta 0.69 7.67 11.00", "Ta 3.28 2.53 11.37", "N 1.55 5.75 11.46", "N 4.06 0.55 11.59", "Ta -1.73 9.02 11.76", "N -1.04 7.05 12.09", "Ta 0.84 3.76 12.12", "Ta 0.86 10.36 12.19", "N 1.58 1.75 12.32", "Ta 0.03 1.02 13.25", "N 2.56 10.47 13.26", "Ta 2.54 6.25 13.27", "N 2.52 3.97 13.29", "Ta -0.81 10.39 14.33", "Ta 4.16 3.73 14.41", "N 1.05 7.08 14.43", "Ta 1.75 9.04 14.77", "N 1.02 0.59 14.96", "N 3.54 5.78 15.06", "Ta 1.74 2.59 15.18", "Ta -0.68 7.71 15.52", "N 0.90 11.03 15.58", "N 0.91 4.42 15.86", "Ta 4.32 1.21 16.01", "N -1.60 9.71 16.18", "Ta 1.81 6.39 16.26", "N 3.49 3.18 16.52", "Ta -0.74 11.73 16.76", "N 0.95 8.41 16.82", "Ta -0.74 5.15 17.00", "N 0.94 1.92 17.25", "Ta 1.78 10.40 17.40", "N 3.50 7.14 17.54", "Ta 1.79 3.87 17.76", "N 3.48 0.62 17.98", "Ta -0.75 9.09 18.10", "N 0.95 5.85 18.28", "Ta 4.32 2.61 18.50", "N -1.61 11.10 18.68", "Ta 1.79 7.82 18.81", "N 3.49 4.58 19.02", "Ta 1.78 1.32 19.22", "N 0.94 9.81 19.36", "Ta -0.75 6.55 19.55", "N 0.94 3.31 19.75", "Ta 4.33 0.02 19.91", "N -1.60 8.52 20.08", "Ta 1.79 5.28 20.29", "N 3.48 2.02 20.47", "Ta -0.76 10.51 20.61", "N 0.95 7.25 20.81", "Ta -0.75 4.01 21.03", "N 0.93 0.73 21.15", "Ta 1.79 9.22 21.33", "N 3.49 5.98 21.55", "Ta 1.78 2.74 21.73", "N 0.94 11.22 21.85", "Ta -0.76 7.95 22.08", "N 0.95 4.69 22.29", "Ta 4.32 1.44 22.43", "N -1.59 9.90 22.58", "Ta 1.80 6.67 22.83", "N 3.49 3.42 23.01", "Ta 1.79 0.11 23.07", "N 0.96 8.64 23.32", "Ta -0.74 5.43 23.58", "N 0.93 2.12 23.64", "Ta 1.78 10.65 23.80", "N 3.45 7.39 23.99", "N 3.43 0.82 24.24", "Ta 1.86 4.12 24.31", "Ta -0.74 9.25 24.68", "N 0.99 6.04 24.77", "N -1.51 11.23 24.90", "Ta 4.27 2.77 25.07", "N 3.59 4.73 25.41", "Ta 1.70 8.03 25.43", "Ta 1.68 1.43 25.50", "N 0.96 10.04 25.63", "Ta 2.51 10.77 26.56", "N -0.02 1.32 26.57", "Ta 0.00 5.53 26.58", "N 0.02 7.82 26.60"]}, "notes_on_the_results": {"doubts": ["Few or none of the search's random starts led straight to this form, so a lower one may well exist.", "In r²SCAN, PBEsol and RPBE the bicrystal is spin-polarised.", "In r²SCAN, PBEsol and RPBE the cleaved cell is spin-polarised."]}, "run_times": ["search for the boundary's low forms, on the learned potential NEP89 (in LAMMPS) and the learned potential PET-MAD, 6 runs: 1,373 to 1,822 s each on 16 vCPUs (AMD EPYC, Intel Xeon).", "r²SCAN relaxation of the bulk, in our DFT code (2 atoms): 33 s on 16 vCPUs (AMD EPYC).", "r²SCAN relaxation of one form of the boundary, with single points of it and of the perfect crystal, in our DFT code, 2 runs (132 to 140 atoms): 612 to 937 s each on 32 vCPUs (AMD EPYC).", "r²SCAN relaxation of one form of the boundary, with single points of it and of the perfect crystal, in our DFT code (128 atoms): 2,993 s on 16 vCPUs (Intel Xeon).", "r²SCAN single points of the bicrystal and the perfect crystal, in our DFT code (140 atoms): 6,248 s on 32 vCPUs (AMD EPYC).", "search for the weakest cut, on the learned potential PET-MAD, 3 runs (140 to 280 atoms): 156 to 436 s each on 16 vCPUs (AMD EPYC).", "r²SCAN relaxation and single point of the cleaved cell, in our DFT code, in which at least one calculation stopped for want of memory, 2 runs (140 atoms): 3,967 to 35,317 s each on 32 vCPUs (AMD EPYC 9755, Intel Xeon).", "r²SCAN relaxation and single point of the cleaved cell, in our DFT code, 6 runs (78 to 280 atoms): 115 to 1,584 s each on one H100.", "r²SCAN relaxation of one form of the boundary, with single points of it and of the perfect crystal, in our DFT code, 3 runs (128 to 140 atoms): 84 to 120 s each on one H100.", "r²SCAN single points of the bicrystal and the perfect crystal, in our DFT code, 3 runs (128 to 140 atoms): 105 to 236 s each on one H100.", "search for the weakest cut, by annealing on broken bonds and then on the learned potential PET-MAD, 2 runs (140 to 280 atoms): 297 to 631 s each on 16 vCPUs (Intel Xeon).", "r²SCAN single point of the bicrystal, on the k-points of its wider cleaved cell, in our DFT code (140 atoms): 226 s on one H100.", "PBEsol relaxation of the bulk, in our DFT code (2 atoms): 27 s on 16 vCPUs (AMD EPYC).", "PBEsol single points of the bicrystal and the perfect crystal, in our DFT code (140 atoms): 86 s on one H100.", "PBEsol single point of the cleaved cell, in our DFT code (280 atoms): 452 s on one H100.", "PBEsol single point of the bicrystal, on the k-points of its wider cleaved cell, in our DFT code (140 atoms): 82 s on one H100.", "RPBE relaxation of the bulk, in our DFT code (2 atoms): 26 s on 16 vCPUs (AMD EPYC).", "RPBE single points of the bicrystal and the perfect crystal, in our DFT code (140 atoms): 95 s on one H100.", "RPBE single point of the cleaved cell, in our DFT code (280 atoms): 390 s on one H100.", "RPBE single point of the bicrystal, on the k-points of its wider cleaved cell, in our DFT code (140 atoms): 84 s on one H100.", "search for the perfect crystal's weakest flat cut, on the learned potential PET-MAD (78 atoms): 48 s on 8 vCPUs (AMD EPYC)."]}